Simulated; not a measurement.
{"property": "the segregation of a surface solute to a step, and its effect on the step's energy", "crystal": "hcp Ru", "terrace": "(0001)", "step": "the B step (close-packed, with a triangular microfacet)", "guest": "W", "series": ["Solutes at the B step (close-packed, with a triangular microfacet) on Ru(0001), by the guest", "W as a solute at steps, by the surface and its step"], "method": "Plane-wave PAW DFT in VASP 6.6.1, in r²SCAN+rVV10, PBEsol and RPBE, with the datasets Ru and W_sv (made for PBE), a cutoff of 400 eV and 0.3 eV of first-order Methfessel–Paxton smearing, from which the energies are extrapolated to none. In rVV10, b is 11.95. PBEsol relaxed the atoms, keeping their symmetry, until no force passed 0.020 eV/Å, with rough real-space projectors and 5 k-points in the whole zone. Each method's energy is a single point on that structure, stretched to the method's own bulk lattice, on 9 k-points in PBEsol and as dense a mesh in the others. The guest began with 6 μB (shared over all its dataset's valence electrons) in every run, with collinear spins, from a density without spin. The guest's moment is that within its PAW sphere. There is no spin–orbit, zero-point or thermal term. No reconstruction was tried, though some real faces and edges have one. The slab is a (01-19) vicinal face of 138 atoms, about 5 layers thick with its lowest 69 atoms held, whose terraces are 10.5 Å wide on average, between A and B steps in turn. It has one guest in each 8.1 Å along the steps. All sites share that cell and k-mesh, and the single points have a dipole correction.", "definitions": "The guest took the place of one Ru atom in the top layer: in the terrace's middle, in the step's edge, or in its foot, which is the lower terrace's first bare row. It was also added against the step, where the next row would begin, and in each sort of hollow in the terrace's middle. Those slabs have one more Ru atom, which is counted at the bulk metal's energy, as if it came from a kink. Deeper sites, kinks and pairs of guests weren't tried, and any of them may lie lower. The binding is the lowest energy in the terrace's middle less the lowest at the step, so a positive one means that the guest gathers at steps. The ratio of occupancies is the Boltzmann factor of that alone, for dilute guests in equilibrium. The change in the step's energy is for moving one guest from the terraces to each 8.1 Å of step. Distances are PBEsol's, with the edge and the terrace's plane taken at the unrelaxed sites, and neighbours' coordinates are along the step, across it towards the lower terrace, and up from the terrace. A change in the work function is from the clean slab's, is converged only to about 0.04 eV, and is left out where a run's density hadn't settled enough for that.", "known_errors": "This method missed our check against 30 observations of whether a guest gathers at steps, which asked it to beat always guessing steps. The sign of r²SCAN+rVV10's binding was right in 27 of the 29 that it was run on, and PBEsol's and RPBE's in 28 of 30, exactly as many as by that guess. Every wrong sign was that of a binding within about 0.06 eV of zero, and r²SCAN+rVV10's for Fe in Pt compared unlike magnetic states. The test is weak: only two of the observed guests stay on terraces, several were seen as rows and not as single atoms, and it doesn't test the binding's size. Those counts are for our usual k-mesh. On a denser one, r²SCAN+rVV10's binding of S on Cu(100) goes from just under zero to 0.02 eV, which makes that sign wrong too. The cell's size is the largest numerical error that we found. In PBEsol tests of guests on Cu, Mo and Ru, terraces about 1.5 times as wide moved the binding by 0.01 to 0.12 eV, which is 5 to 40% of those over 0.1 eV. From five to seven layers, that of Cu in Mo ranged from 0.30 to 0.35 eV. From five to eight, that of In in Cu fell from 0.13 to 0.09 eV, though on a denser k-mesh only from 0.11 to 0.10. Denser meshes moved four guests' bindings by at most 0.02 eV (17%), but that of S on a thinner slab of Cu(100) from 0.03 to 0.06 eV. For 40 guests on Cu and Ag that we chose for their sensitivity to the mesh, one 1.4 times as dense each way as our usual one moved the bindings by a median of 0.03 eV and by at most 0.05 eV, and those over 0.1 eV by 4 to 30%. On Al, a mesh 1.7 times as dense each way as our usual one moved them by up to 0.05 eV, which took that of Ag from 0.25 to 0.20 eV (20%). Relaxing in each method moved those of In and O on Cu, which have no spin, by under 0.01 eV (5%). In r²SCAN+rVV10 it lowered that of Mo in Cu, whose moment differs between methods, by 0.03 eV (19%). Randomly moved starts found no lower site in four cases.", "binding_to_the_step_eV": {"r²SCAN+rVV10": 0.32, "PBEsol": 0.28, "RPBE": 0.33}, "agreement": "The methods agree on its sign, and their range is 18% of their mean.", "energies_relative_to_that_in_the_terrace_eV": {"in the edge": {"r²SCAN+rVV10": 0.18, "PBEsol": 0.17, "RPBE": 0.19}, "in the foot": {"r²SCAN+rVV10": -0.32, "PBEsol": -0.28, "RPBE": -0.33}, "added against the step": {"r²SCAN+rVV10": 0.99, "PBEsol": 0.96, "RPBE": 0.94}, "added on the terrace": {"r²SCAN+rVV10": 1.92, "PBEsol": 1.96, "RPBE": 1.73}}, "lowest_at_the_step": {"r²SCAN+rVV10": "in the foot", "PBEsol": "in the foot", "RPBE": "in the foot"}, "check_of_the_k_mesh": "On the relaxations' mesh, which is about 1.5 times as coarse each way, PBEsol's binding changes by +12 meV (4%), and its energies relative to the terrace by up to 17 meV. The values' own mesh usually errs by much less.", "log10_of_the_ratio_of_the_best_step_site's_occupancy_to_the_best_terrace_site's": {"25 °C": {"r²SCAN+rVV10": 5.4, "PBEsol": 4.7, "RPBE": 5.7}, "200 °C": {"r²SCAN+rVV10": 3.4, "PBEsol": 3.0, "RPBE": 3.6}, "400 °C": {"r²SCAN+rVV10": 2.4, "PBEsol": 2.1, "RPBE": 2.5}}, "change_in_the_step's_energy_at_this_coverage_meV_per_ang": {"r²SCAN+rVV10": -39, "PBEsol": -34, "RPBE": -41}, "clean_A_and_B_steps_mean_energy_from_thicker_slabs_meV_per_ang": {"r²SCAN+rVV10": 229, "PBEsol": 230, "RPBE": 187}, "sites": [{"site": 1, "place": "in the terrace", "nearest_atoms": "3 Ru beneath the surface at 2.57 Å and 6 Ru of the terrace at 2.70 to 2.73 Å", "above_the_terrace's_plane_ang": -0.05, "energy_relative_to_that_in_the_terrace_eV": {"r²SCAN+rVV10": 0.0, "PBEsol": 0.0, "RPBE": 0.0}, "change_in_the_work_function_eV": {"PBEsol": -0.01}, "moment_muB": {"r²SCAN+rVV10": 0.0, "PBEsol": 0.0, "RPBE": 0.0}, "neighbours_from_the_guest_ang": ["Ru 0.00 -1.55 -2.05", "Ru 1.34 0.78 -2.05", "Ru -1.34 0.78 -2.05", "Ru 2.70 -0.01 0.00", "Ru -2.70 -0.01 0.00", "Ru 1.35 -2.34 0.00", "Ru -1.35 -2.34 0.00", "Ru 1.33 2.39 -0.03", "Ru -1.33 2.39 -0.03"]}, {"site": 2, "place": "in the edge", "nearest_atoms": "1 Ru beneath the surface at 2.48 Å, 2 Ru of the foot at 2.54 Å, 2 Ru of the terrace at 2.64 Å and 2 Ru of the edge at 2.70 Å", "beyond_the_edge_ang": -0.08, "above_the_edge_ang": -0.13, "energy_relative_to_that_in_the_terrace_eV": {"r²SCAN+rVV10": 0.18, "PBEsol": 0.17, "RPBE": 0.19}, "change_in_the_work_function_eV": {"PBEsol": -0.02}, "moment_muB": {"r²SCAN+rVV10": 0.0, "PBEsol": 0.0, "RPBE": 0.0}, "neighbours_from_the_guest_ang": ["Ru 0.00 -1.48 -1.98", "Ru 1.35 0.90 -1.96", "Ru -1.35 0.90 -1.96", "Ru 1.36 -2.26 0.06", "Ru -1.36 -2.26 0.06", "Ru 2.70 -0.03 0.04", "Ru -2.70 -0.03 0.04"]}, {"site": 3, "place": "in the foot", "nearest_atoms": "2 Ru of the edge at 2.56 Å, 5 Ru beneath the surface at 2.67 to 2.75 Å, 2 Ru of the terrace at 2.69 Å and 2 Ru of the foot at 2.71 Å", "beyond_the_edge_ang": 0.82, "above_the_edge_ang": -2.04, "energy_relative_to_that_in_the_terrace_eV": {"r²SCAN+rVV10": -0.32, "PBEsol": -0.28, "RPBE": -0.33}, "change_in_the_work_function_eV": {"PBEsol": -0.02}, "moment_muB": {"r²SCAN+rVV10": 0.0, "PBEsol": 0.0, "RPBE": 0.0}, "neighbours_from_the_guest_ang": ["Ru -1.34 -0.94 1.96", "Ru 1.34 -0.94 1.96", "Ru 0.00 1.53 -2.19", "Ru -1.34 -0.80 -2.19", "Ru 1.34 -0.80 -2.19", "Ru -1.36 2.32 -0.12", "Ru 1.36 2.32 -0.12", "Ru 2.71 0.00 -0.04", "Ru -2.71 0.00 -0.04", "Ru -1.34 -2.40 -0.07", "Ru 1.34 -2.40 -0.07"]}, {"site": 4, "place": "added against the step", "nearest_atoms": "1 Ru of the foot at 2.42 Å, 2 Ru of the terrace at 2.45 Å and 2 Ru of the edge at 2.65 Å", "beyond_the_edge_ang": 2.24, "above_the_edge_ang": -0.28, "energy_relative_to_that_in_the_terrace_eV": {"r²SCAN+rVV10": 0.99, "PBEsol": 0.96, "RPBE": 0.94}, "change_in_the_work_function_eV": {"PBEsol": -0.1}, "moment_muB": {"r²SCAN+rVV10": 0.0, "PBEsol": 0.0, "RPBE": 0.0}, "neighbours_from_the_guest_ang": ["Ru 0.00 -1.51 -1.89", "Ru 1.41 0.90 -1.79", "Ru -1.41 0.90 -1.79", "Ru 1.35 -2.27 0.20", "Ru -1.35 -2.27 0.20"]}, {"site": 5, "place": "added on the terrace, in an hcp hollow", "nearest_atoms": "3 Ru of the terrace at 2.34 Å", "above_the_terrace's_plane_ang": 1.68, "energy_relative_to_that_in_the_terrace_eV": {"r²SCAN+rVV10": 1.92, "PBEsol": 1.96, "RPBE": 1.73}, "change_in_the_work_function_eV": {"PBEsol": -0.3}, "moment_muB": {"r²SCAN+rVV10": 0.0, "PBEsol": 0.0, "RPBE": 0.0}, "neighbours_from_the_guest_ang": ["Ru 0.00 -1.67 -1.63", "Ru 1.42 0.84 -1.66", "Ru -1.42 0.84 -1.66"]}, {"site": 6, "place": "added on the terrace, in an fcc hollow", "nearest_atoms": "3 Ru of the terrace at 2.33 to 2.34 Å", "above_the_terrace's_plane_ang": 1.68, "energy_above_this_place's_lowest_in_the_relaxations_eV": {"PBEsol": 0.46}, "moment_muB": {"PBEsol": 0.0}}], "clean_slab_in_PBEsol": {"work_function_eV": 4.86, "atom_of_the_terrace": {"neighbours_within_3.1_ang": 9, "filled_d_states'_centre_relative_to_the_Fermi_level_eV": -2.71}, "atom_of_the_foot": {"neighbours_within_3.1_ang": 11, "filled_d_states'_centre_relative_to_the_Fermi_level_eV": -3.09}, "atom_of_the_edge": {"neighbours_within_3.1_ang": 7, "filled_d_states'_centre_relative_to_the_Fermi_level_eV": -2.6}}, "bulk_lattices_ang": {"r²SCAN+rVV10": {"a": 2.701, "c": 4.253}, "PBEsol": {"a": 2.687, "c": 4.235}, "RPBE": {"a": 2.728, "c": 4.299}}, "run_times": ["r²SCAN+rVV10 fit of a bulk lattice, in VASP (2 atoms): 517 s on 16 vCPUs (AMD EPYC).", "PBEsol fit of a bulk lattice, in VASP (2 atoms): 189 s on 16 vCPUs (AMD EPYC).", "RPBE fit of a bulk lattice, in VASP (2 atoms): 158 s on 16 vCPUs (AMD EPYC).", "PBEsol relaxation of a slab, in VASP, 10 runs (46 to 139 atoms): 730 to 7,543 s each on 32 vCPUs (AMD EPYC, Intel Xeon).", "PBEsol relaxation of a slab, in VASP, which ended unfinished, 4 runs (138 to 139 atoms): 7,952 to 16,855 s each on 32 vCPUs (AMD EPYC).", "PBEsol single point of a slab, in VASP, 10 runs (138 to 139 atoms): 2,370 to 5,589 s each on 32 vCPUs (AMD EPYC, Intel Xeon).", "r²SCAN+rVV10 single point of a slab, in VASP, 8 runs (138 to 139 atoms): 3,849 to 14,369 s each on 32 vCPUs (AMD EPYC).", "RPBE single point of a slab, in VASP, 8 runs (138 to 139 atoms): 2,860 to 6,294 s each on 32 vCPUs (AMD EPYC, Intel Xeon)."]}